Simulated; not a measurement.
{"subject": "Diffusion of O along the coincidence interface of Ir(111) with two sheets of graphene", "series": ["Solutes and the host's own atoms diffusing along the coincidence interface of Ir(111) with two sheets of graphene, in which the moving element changes", "Diffusion of O along interfaces of Ir (fcc), in which the liner or cap changes"], "method": "Plane-wave PAW r²SCAN+rVV10, at a cutoff of 570 eV, with no spin–orbit coupling, zero-point energy, tunnelling or entropy. The periodic cell has 142 sites and one defect, 9.8 Å from its images. Its size is fixed, as are the atoms at its second interface, 14.4 Å away through the Ir and 6.8 Å on the other side. The sheets were kept from sliding as a whole. The perfect crystal's cell has 108 sites, and meshes that are about as dense. A learned potential proposed the defect's forms and the hops between them, some of several atoms at once, from 4.5 Å into the Ir, where heights are negative, to 1.0 Å beyond the interface. The guest wasn't tried on the sites of the C or inside that, where it may lie lower. An optimiser of ours then relaxed on r²SCAN+rVV10's forces the forms that might be lowest, and the forms and saddles of the lowest routes, aiming at 0.03 eV/Å, on 6 k-points and with a Gaussian smearing of 0.25 eV. Those runs had no spin. Hops in which atoms pass from site to site in a ring round the cell were left out. Each relaxed hop was traced from end to end, in steps that move no atom by more than about 1 Å, so a short one may have no points but its ends and its top. No frequencies were calculated. Each energy is a single point on 36 k-points, with a search for lower electronic states, extrapolated from a smearing of 0.15 eV. There the program solves a few k-points and interpolates to the rest, and the search's trials take a coarser mesh. The other methods are such single points on r²SCAN+rVV10's deciding structures, on 36 k-points, scaled to their own volume of Ir: rev-vdW-DF2 (510 eV, lengths × 1.0068) and RPBE+D4 (510 eV, lengths × 0.9969). Lengths, charges and moments are r²SCAN+rVV10's. A route is a chain of hops that carries O on without end, at least partly along the named direction, and its migration barrier is its highest point over that defect's lowest form. Each activation energy counts from the lowest state in its own cell, so where the interface binds the mover it can have a higher one than the crystal and still carry more. An activation energy adds the cost of forming that defect from the lowest state of O in the same cell, with the host's atoms taken from or given to the perfect crystal. O was made to travel only as an interstitial.", "known_errors": "In random cases without a gap, a second search, twice as hard and on another potential, changed the easiest direction's value by 0.03 eV on average (2% of the mean value), and by over 0.1 eV in 4 of 32, and the other direction's by 0.02 eV on average (1% of the mean value), and by over 0.1 eV in 3 of 32. In tests, mostly of metals' grain boundaries, a new search in a cell of about twice the area changed the easiest direction's value by 0.15 eV on average (8% of the mean value), and by over 0.1 eV in 7 of 12, and the other direction's by 0.13 eV on average (6% of the mean value), and by over 0.1 eV in 3 of 11. One ordered boundary or interface at 0 K isn't a real one, which is more disordered and has many routes.", "lab_check": "This sort missed its lab check, of activation energies along wires' interfaces. Differences between liners or caps were off by 0.39 eV, or 128% of their measured size. Real liners and caps are often amorphous, and ours are crystals.", "clean_interface": {"method": "r²SCAN+rVV10", "surface_cells_of_wire_and_partner": [13, 16], "angle_between_their_shortest_lattice_vectors_deg": 13.9, "wire_strain_percent": 0, "partner_principal_strains_percent": [-0.5, -0.5], "wire_thickness_A": 14.4, "partner_thickness_A": 6.8, "wire_atoms_in_a_full_layer": 13, "wire_atoms_added_at_the_interface": 0, "wires_outer_layers": [{"atoms": 13, "spacing_from_the_partners_first_layer_A": 3.46}], "pairs_across_the_interface": {"Ir-C": {"shortest_A": 3.44}}, "work_of_separation_J_m2": 0.58, "work_of_parting_one_layer_within_the_wire_J_m2": 6.01, "found_by": "learned potentials' searches over translations and the number of the wire's atoms, with the lowest forms relaxed in r²SCAN+rVV10. The orientation and termination were chosen, and the interface was kept sharp."}, "in_the_perfect_crystal": [{"defect": "O on a site", "searched": {"PET-MAD": {"starts": 5, "forms": 1}, "r²SCAN+rVV10": {"forms": 1}}, "forms": [{"form": "A", "O": {"neighbours_A": {"Ir": [1.98, 1.98, 1.98]}, "next_atom_beyond_those_A": 2.96, "Voronoi_volume_A3": 13.4, "from_the_nearest_Ir_site_A": 1.16, "Bader_charge_e": -0.85}, "over_the_lowest_form_eV": {"r²SCAN+rVV10": 0.0}}], "lowest_form_over_the_lowest_state_of_O_here_eV": {"r²SCAN+rVV10": 0.0, "rev-vdW-DF2": 0.0, "RPBE+D4": 0.0}}, {"defect": "O as an interstitial", "searched": {"PET-MAD": {"starts": 23, "forms": 2, "paths": 26}, "r²SCAN+rVV10": {"forms": 2, "paths": 9, "further_tops_looked_at": 2}}, "forms": [{"form": "A", "O": {"neighbours_A": {"Ir": [1.93, 1.93, 1.94, 1.94]}, "next_atom_beyond_those_A": 3.18, "Voronoi_volume_A3": 10.5, "Bader_charge_e": -0.95}, "over_the_lowest_form_eV": {"r²SCAN+rVV10": 0.0}}, {"form": "B", "O": {"neighbours_A": {"Ir": [1.91, 1.91, 2.09, 2.1, 2.45, 2.46]}, "next_atom_beyond_those_A": 2.92, "Voronoi_volume_A3": 9.5, "Bader_charge_e": -0.93}, "over_the_lowest_form_eV": {"r²SCAN+rVV10": 2.52}}], "lowest_form_over_the_lowest_state_of_O_here_eV": {"r²SCAN+rVV10": 0.25, "rev-vdW-DF2": 0.26, "RPBE+D4": 0.07}, "main_hops": [{"hop": 1, "between_forms": ["A", "B"], "atoms_that_move_A": [["O", 2.09]], "O_at_the_top": {"neighbours_A": {"Ir": [1.9, 1.9, 1.9]}, "next_atom_beyond_those_A": 2.5, "Voronoi_volume_A3": 9.8, "Bader_charge_e": -0.94}, "top_over_its_two_ends_eV": {"r²SCAN+rVV10": [2.59, 0.07]}, "top_over_the_lowest_form_eV": {"r²SCAN+rVV10": 2.59}}], "lowest_route_in_any_direction": {"hops_in_a_repeat": 4, "repeat_A": 2.72, "highest_hop": 1, "migration_barrier_eV": {"r²SCAN+rVV10": 2.59, "rev-vdW-DF2": 2.28, "RPBE+D4": 2.35}}}], "at_the_interface": [{"defect": "O on a site", "searched": {"PET-MAD": {"starts": 26, "forms": 8}, "r²SCAN+rVV10": {"forms": 5}}, "forms": [{"form": "A", "O": {"height_A": -0.73, "neighbours_A": {"Ir": [1.9, 1.91]}, "next_atom_beyond_those_A": 2.66, "Voronoi_volume_A3": 17.9, "from_the_nearest_Ir_site_A": 1.84, "Bader_charge_e": -0.81}, "over_the_lowest_form_eV": {"r²SCAN+rVV10": 0.0}}], "lowest_form_over_the_lowest_state_of_O_here_eV": {"r²SCAN+rVV10": 1.41, "rev-vdW-DF2": 1.28, "RPBE+D4": 1.69}}, {"defect": "O as an interstitial", "searched": {"PET-MAD": {"starts": 103, "forms": 26, "paths": 93}, "r²SCAN+rVV10": {"forms": 8, "paths": 7, "further_tops_looked_at": 3}}, "forms": [{"form": "A", "O": {"height_A": -0.53, "neighbours_A": {"Ir": [2.01, 2.01, 2.01]}, "next_atom_beyond_those_A": 2.46, "Voronoi_volume_A3": 13.8, "Bader_charge_e": -0.86}, "over_the_lowest_form_eV": {"r²SCAN+rVV10": 0.0}}, {"form": "B", "O": {"height_A": -0.53, "neighbours_A": {"Ir": [2.01, 2.01, 2.02]}, "next_atom_beyond_those_A": 2.54, "Voronoi_volume_A3": 13.6, "Bader_charge_e": -0.86}, "over_the_lowest_form_eV": {"r²SCAN+rVV10": 0.02}}, {"form": "C", "O": {"height_A": -0.52, "neighbours_A": {"Ir": [2.01, 2.01, 2.02]}, "next_atom_beyond_those_A": 2.64, "Voronoi_volume_A3": 13.5, "Bader_charge_e": -0.86}, "over_the_lowest_form_eV": {"r²SCAN+rVV10": 0.03}}, {"form": "D", "O": {"height_A": -0.53, "neighbours_A": {"Ir": [2.01, 2.01, 2.01]}, "next_atom_beyond_those_A": 2.54, "Voronoi_volume_A3": 13.7, "Bader_charge_e": -0.86}, "over_the_lowest_form_eV": {"r²SCAN+rVV10": 0.04}}, {"form": "E", "O": {"height_A": -0.54, "neighbours_A": {"Ir": [2.01, 2.01, 2.01]}, "next_atom_beyond_those_A": 2.5, "Voronoi_volume_A3": 13.8, "Bader_charge_e": -0.85}, "over_the_lowest_form_eV": {"r²SCAN+rVV10": 0.21}}, {"form": "F", "O": {"height_A": -0.54, "neighbours_A": {"Ir": [2.0, 2.01, 2.01]}, "next_atom_beyond_those_A": 2.58, "Voronoi_volume_A3": 13.6, "Bader_charge_e": -0.85}, "over_the_lowest_form_eV": {"r²SCAN+rVV10": 0.25}}, {"form": "G", "O": {"height_A": -0.54, "neighbours_A": {"Ir": [2.01, 2.01, 2.01]}, "next_atom_beyond_those_A": 2.51, "Voronoi_volume_A3": 13.8, "Bader_charge_e": -0.85}, "over_the_lowest_form_eV": {"r²SCAN+rVV10": 0.27}}], "lowest_form_over_the_lowest_state_of_O_here_eV": {"r²SCAN+rVV10": 0.0, "rev-vdW-DF2": 0.0, "RPBE+D4": 0.0}, "main_hops": [{"hop": 1, "between_forms": ["E", "D"], "atoms_that_move_A": [["O", 1.57]], "O_at_the_top": {"height_A": -0.38, "neighbours_A": {"Ir": [1.93, 1.94]}, "next_atom_beyond_those_A": 2.4, "Voronoi_volume_A3": 14.4, "Bader_charge_e": -0.82}, "top_over_its_two_ends_eV": {"r²SCAN+rVV10": [0.57, 0.75]}, "top_over_the_lowest_form_eV": {"r²SCAN+rVV10": 0.79}}, {"hop": 2, "between_forms": ["C", "G"], "atoms_that_move_A": [["O", 1.55]], "O_at_the_top": {"height_A": -0.38, "neighbours_A": {"Ir": [1.94, 1.94]}, "next_atom_beyond_those_A": 2.54, "Voronoi_volume_A3": 14.1, "Bader_charge_e": -0.82}, "top_over_its_two_ends_eV": {"r²SCAN+rVV10": [0.77, 0.52]}, "top_over_the_lowest_form_eV": {"r²SCAN+rVV10": 0.79}}, {"hop": 3, "between_forms": ["G", "B"], "atoms_that_move_A": [["O", 1.56]], "O_at_the_top": {"height_A": -0.38, "neighbours_A": {"Ir": [1.93, 1.94]}, "next_atom_beyond_those_A": 2.45, "Voronoi_volume_A3": 14.4, "Bader_charge_e": -0.82}, "top_over_its_two_ends_eV": {"r²SCAN+rVV10": [0.53, 0.78]}, "top_over_the_lowest_form_eV": {"r²SCAN+rVV10": 0.81}}, {"hop": 4, "between_forms": ["C", "F"], "atoms_that_move_A": [["O", 1.59]], "O_at_the_top": {"height_A": -0.38, "neighbours_A": {"Ir": [1.94, 1.94]}, "next_atom_beyond_those_A": 2.45, "Voronoi_volume_A3": 14.3, "Bader_charge_e": -0.82}, "top_over_its_two_ends_eV": {"r²SCAN+rVV10": [0.79, 0.57]}, "top_over_the_lowest_form_eV": {"r²SCAN+rVV10": 0.82}}], "lowest_route_along_[-101]": {"hops_in_a_repeat": 8, "repeat_A": {"[-101]": 9.49, "[1-21]": 2.35}, "highest_hop": 4, "migration_barrier_eV": {"r²SCAN+rVV10": 0.82, "rev-vdW-DF2": 0.72, "RPBE+D4": 0.76}}, "lowest_route_along_[1-21]": {"hops_in_a_repeat": 8, "repeat_A": {"[-101]": 9.49, "[1-21]": 2.35}, "highest_hop": 4, "migration_barrier_eV": {"r²SCAN+rVV10": 0.82, "rev-vdW-DF2": 0.72, "RPBE+D4": 0.76}}}], "result": {"in the perfect crystal": {"carried_in_r²SCAN+rVV10_by": "O as an interstitial", "activation_energy_eV": {"r²SCAN+rVV10": 2.83, "rev-vdW-DF2": 2.54, "RPBE+D4": 2.42}}, "along [-101]": {"carried_in_r²SCAN+rVV10_by": "O as an interstitial", "activation_energy_eV": {"r²SCAN+rVV10": 0.82, "rev-vdW-DF2": 0.72, "RPBE+D4": 0.76}}, "along [1-21]": {"carried_in_r²SCAN+rVV10_by": "O as an interstitial", "activation_energy_eV": {"r²SCAN+rVV10": 0.82, "rev-vdW-DF2": 0.72, "RPBE+D4": 0.76}}, "segregation_energy_eV_negative_if_bound": {"r²SCAN+rVV10": -3.7, "rev-vdW-DF2": -3.57, "RPBE+D4": -4.34}, "easiest_top_over_the_lowest_state_in_the_perfect_crystal_eV": {"r²SCAN+rVV10": -2.87, "rev-vdW-DF2": -2.84, "RPBE+D4": -3.58}, "easiest_direction_less_the_perfect_crystal_eV": {"r²SCAN+rVV10": -2.01, "rev-vdW-DF2": -1.82, "RPBE+D4": -1.66}, "agreement": "The methods agree on the sign. In r²SCAN+rVV10, rev-vdW-DF2 and RPBE+D4 the activation energy is lower along the interface. They span 0.35 eV, or 17% of the largest.", "with_the_segregation_energy_counted": {"about": "That difference plus the segregation energy is the change in the activation energy of the flux of O, while it's dilute and in equilibrium with the perfect crystal. A strongly bound one soon fills its sites, and then gains less.", "easiest_direction_less_the_perfect_crystal_eV": {"r²SCAN+rVV10": -5.71, "rev-vdW-DF2": -5.38, "RPBE+D4": -6.0}, "agreement": "The methods agree on the sign. In r²SCAN+rVV10, rev-vdW-DF2 and RPBE+D4 that flux has a lower activation energy along the interface. They span 0.62 eV, or 10% of the largest."}, "log10_rates": {"about": "The common logarithm of (kT/h) exp(−E/kT), per second, with that activation energy as E. The prefactor is assumed, and entropies and correlation are left out, so it may be off by a few powers of ten.", "at_100_C": {"easiest direction": {"r²SCAN+rVV10": 1.8, "rev-vdW-DF2": 3.2, "RPBE+D4": 2.6, "spread": 1.4}, "perfect crystal": {"r²SCAN+rVV10": -25.3, "rev-vdW-DF2": -21.4, "RPBE+D4": -19.8, "spread": 5.5}}, "at_400_C": {"easiest direction": {"r²SCAN+rVV10": 7.0, "rev-vdW-DF2": 7.8, "RPBE+D4": 7.5, "spread": 0.8}, "perfect crystal": {"r²SCAN+rVV10": -8.0, "rev-vdW-DF2": -5.9, "RPBE+D4": -5.0, "spread": 3.0}}}}, "structures": {"of": "O as an interstitial, at the interface, relaxed in r²SCAN+rVV10", "cell_A": [[9.4881, 2.3477, 0.0], [-6.7772, 7.0431, 0.0], [0.0, 0.0, 21.2201]], "interface_at_z_A": 10.61, "symbols": "Ir Ir Ir Ir Ir Ir Ir Ir Ir Ir Ir Ir Ir C C C C C C C C C C C C C C C C C C C C C C C C C C C C C C C C Ir Ir Ir Ir Ir Ir Ir Ir Ir Ir Ir Ir Ir Ir Ir Ir Ir Ir Ir Ir Ir Ir Ir Ir Ir Ir Ir Ir Ir Ir Ir Ir Ir Ir Ir Ir Ir Ir Ir Ir Ir Ir Ir Ir Ir Ir Ir Ir Ir Ir Ir Ir Ir Ir Ir Ir Ir Ir Ir Ir Ir Ir Ir Ir Ir C C C C C C C C C C C C C C C C C C C C C C C C C C C C C C C C O", "lowest_form_A": [[2.71, 9.38, 19.13], [-1.36, 2.33, 19.13], [-2.71, 4.68, 19.13], [-4.07, 7.03, 19.13], [1.35, 2.34, 19.13], [0.0, 4.69, 19.13], [-1.36, 7.03, 19.13], [4.06, 2.34, 19.13], [2.71, 4.69, 19.13], [1.36, 7.03, 19.13], [6.78, 2.33, 19.13], [5.42, 4.68, 19.13], [4.07, 7.03, 19.13], [-4.4, 7.62, 15.68], [3.39, 1.55, 15.66], [-2.71, 5.86, 15.68], [-1.7, 6.84, 15.68], [-2.03, 8.21, 15.66], [5.76, 2.14, 15.66], [-1.02, 4.1, 15.68], [-0.0, 5.08, 15.68], [-0.34, 6.44, 15.68], [0.68, 7.42, 15.68], [0.34, 8.79, 15.68], [8.13, 2.73, 15.68], [0.68, 2.34, 15.68], [1.7, 3.31, 15.66], [1.36, 4.68, 15.66], [2.37, 5.66, 15.66], [2.03, 7.03, 15.68], [3.05, 8.01, 15.68], [2.71, 9.38, 15.7], [1.02, 0.97, 15.68], [3.05, 2.92, 15.64], [4.07, 3.9, 15.63], [3.73, 5.27, 15.64], [4.74, 6.25, 15.66], [4.4, 7.62, 15.68], [-4.07, 6.25, 15.68], [5.42, 3.51, 15.64], [6.44, 4.49, 15.66], [6.1, 5.86, 15.66], [-2.37, 4.49, 15.68], [7.79, 4.1, 15.68], [-0.68, 2.73, 15.68], [-5.42, 6.25, 0.08], [-0.0, 1.56, 0.08], [-1.36, 3.9, 0.08], [-2.71, 6.25, 0.08], [2.71, 1.56, 0.08], [1.35, 3.9, 0.08], [-0.0, 6.25, 0.08], [5.42, 1.55, 0.08], [4.07, 3.9, 0.08], [2.71, 6.25, 0.08], [1.35, 8.6, 0.08], [6.78, 3.9, 0.08], [5.42, 6.25, 0.08], [-4.07, 5.47, 2.27], [1.35, 0.77, 2.28], [-0.0, 3.12, 2.27], [-1.36, 5.47, 2.28], [-2.71, 7.81, 2.28], [2.71, 3.12, 2.27], [1.35, 5.47, 2.28], [0.0, 7.82, 2.27], [5.42, 3.12, 2.28], [4.07, 5.47, 2.27], [2.71, 7.82, 2.28], [8.14, 3.12, 2.28], [-2.71, 3.12, 2.28], [-2.71, 4.68, 4.5], [-4.06, 7.03, 4.51], [1.36, 2.33, 4.51], [-0.0, 4.68, 4.5], [-1.36, 7.03, 4.5], [4.08, 2.34, 4.48], [2.71, 4.67, 4.48], [1.36, 7.03, 4.51], [6.78, 2.34, 4.51], [5.41, 4.69, 4.48], [4.06, 7.03, 4.51], [2.71, 9.38, 4.5], [-1.36, 2.34, 4.51], [-1.36, 3.9, 6.7], [-2.71, 6.25, 6.7], [2.7, 1.55, 6.7], [1.36, 3.9, 6.7], [0.0, 6.25, 6.7], [5.42, 1.55, 6.7], [4.07, 3.9, 6.68], [2.71, 6.26, 6.71], [1.36, 8.6, 6.69], [6.78, 3.89, 6.7], [5.42, 6.25, 6.7], [-5.42, 6.25, 6.69], [-0.0, 1.55, 6.69], [-0.0, 3.17, 8.87], [-1.36, 5.47, 8.88], [-2.72, 7.82, 8.87], [2.71, 3.11, 8.86], [1.36, 5.47, 8.87], [-0.05, 7.79, 8.87], [5.43, 3.12, 8.86], [4.06, 5.47, 8.86], [2.72, 7.74, 8.92], [8.06, 3.15, 8.92], [-2.71, 3.11, 8.87], [-4.02, 5.44, 8.87], [1.42, 0.82, 8.92], [-4.41, 7.62, 12.43], [-3.05, 7.23, 12.37], [-2.71, 5.86, 12.36], [-1.36, 5.47, 12.35], [-2.03, 8.21, 12.35], [-0.68, 7.82, 12.37], [-1.02, 4.1, 12.36], [0.34, 3.71, 12.37], [-0.34, 6.45, 12.36], [1.02, 6.06, 12.38], [0.34, 8.8, 12.43], [1.69, 8.4, 12.5], [0.68, 2.34, 12.43], [2.03, 1.95, 12.41], [1.36, 4.69, 12.36], [2.71, 4.3, 12.35], [2.03, 7.04, 12.43], [3.39, 6.65, 12.41], [2.71, 9.38, 12.54], [-5.42, 6.64, 12.5], [3.05, 2.93, 12.35], [4.4, 2.54, 12.34], [3.73, 5.28, 12.35], [5.08, 4.88, 12.35], [4.4, 7.62, 12.43], [-3.73, 4.88, 12.37], [5.42, 3.51, 12.35], [6.78, 3.12, 12.41], [6.1, 5.86, 12.36], [-2.03, 3.12, 12.38], [7.8, 4.1, 12.43], [-0.34, 1.36, 12.5], [2.71, 9.38, 10.08]], "top_of_the_easiest_route_A": [[2.71, 9.38, 19.13], [-1.36, 2.33, 19.13], [-2.71, 4.68, 19.13], [-4.07, 7.03, 19.13], [1.35, 2.34, 19.13], [0.0, 4.69, 19.13], [-1.36, 7.03, 19.13], [4.06, 2.34, 19.13], [2.71, 4.69, 19.13], [1.36, 7.03, 19.13], [6.78, 2.33, 19.13], [5.42, 4.68, 19.13], [4.07, 7.03, 19.13], [-4.4, 7.62, 15.68], [3.39, 1.55, 15.66], [-2.71, 5.86, 15.68], [-1.7, 6.84, 15.68], [-2.03, 8.21, 15.66], [5.76, 2.14, 15.66], [-1.02, 4.1, 15.68], [0.0, 5.08, 15.68], [-0.34, 6.44, 15.68], [0.68, 7.42, 15.68], [0.34, 8.79, 15.68], [8.13, 2.73, 15.68], [0.68, 2.34, 15.68], [1.7, 3.31, 15.66], [1.36, 4.68, 15.66], [2.37, 5.66, 15.66], [2.03, 7.03, 15.68], [3.05, 8.01, 15.68], [2.71, 9.38, 15.7], [1.02, 0.97, 15.68], [3.05, 2.92, 15.64], [4.07, 3.9, 15.63], [3.73, 5.27, 15.64], [4.74, 6.25, 15.66], [4.4, 7.62, 15.68], [-4.07, 6.25, 15.68], [5.42, 3.51, 15.64], [6.44, 4.49, 15.66], [6.1, 5.86, 15.66], [-2.37, 4.49, 15.68], [7.79, 4.1, 15.68], [-0.68, 2.73, 15.68], [-5.42, 6.25, 0.08], [-0.0, 1.56, 0.08], [-1.36, 3.9, 0.07], [-2.72, 6.25, 0.08], [2.71, 1.55, 0.08], [1.35, 3.9, 0.07], [-0.0, 6.25, 0.07], [5.42, 1.55, 0.08], [4.06, 3.9, 0.08], [2.71, 6.25, 0.08], [1.35, 8.6, 0.07], [6.78, 3.9, 0.08], [5.42, 6.25, 0.07], [-4.07, 5.47, 2.27], [1.35, 0.78, 2.27], [-0.0, 3.12, 2.27], [-1.36, 5.47, 2.27], [-2.71, 7.82, 2.27], [2.71, 3.12, 2.27], [1.35, 5.47, 2.27], [-0.0, 7.82, 2.27], [5.42, 3.12, 2.27], [4.06, 5.46, 2.27], [2.71, 7.82, 2.27], [8.13, 3.12, 2.27], [-2.71, 3.12, 2.27], [-2.71, 4.68, 4.5], [-4.06, 7.03, 4.5], [1.35, 2.33, 4.5], [-0.01, 4.68, 4.49], [-1.36, 7.03, 4.5], [4.07, 2.34, 4.49], [2.71, 4.69, 4.5], [1.36, 7.03, 4.49], [6.78, 2.34, 4.5], [5.42, 4.68, 4.5], [4.08, 7.04, 4.48], [2.71, 9.36, 4.48], [-1.36, 2.33, 4.49], [-1.35, 3.89, 6.69], [-2.71, 6.24, 6.7], [2.7, 1.56, 6.69], [1.35, 3.9, 6.66], [0.01, 6.24, 6.7], [5.42, 1.56, 6.69], [4.06, 3.9, 6.69], [2.7, 6.24, 6.7], [1.35, 8.6, 6.69], [6.77, 3.9, 6.69], [5.42, 6.25, 6.68], [-5.44, 6.25, 6.68], [-0.0, 1.56, 6.7], [-0.04, 3.09, 8.89], [-1.42, 5.5, 8.84], [-2.73, 7.82, 8.87], [2.75, 3.1, 8.85], [1.35, 5.52, 8.9], [-0.02, 7.85, 8.86], [5.42, 3.12, 8.87], [4.07, 5.47, 8.86], [2.69, 7.81, 8.86], [8.13, 3.13, 8.86], [-2.75, 3.12, 8.86], [-4.09, 5.47, 8.86], [1.35, 0.76, 8.85], [-4.4, 7.63, 12.39], [-3.05, 7.23, 12.37], [-2.71, 5.86, 12.39], [-1.35, 5.47, 12.45], [-2.03, 8.21, 12.36], [-0.68, 7.82, 12.38], [-1.01, 4.1, 12.51], [0.34, 3.71, 12.58], [-0.34, 6.45, 12.45], [1.02, 6.06, 12.51], [0.34, 8.8, 12.39], [1.7, 8.41, 12.41], [0.68, 2.34, 12.51], [2.03, 1.95, 12.45], [1.36, 4.69, 12.58], [2.71, 4.3, 12.48], [2.04, 7.04, 12.44], [3.39, 6.65, 12.41], [2.71, 9.39, 12.41], [-5.42, 6.65, 12.4], [3.05, 2.93, 12.43], [4.4, 2.54, 12.37], [3.73, 5.28, 12.41], [5.08, 4.89, 12.37], [4.41, 7.63, 12.38], [-3.73, 4.89, 12.37], [5.42, 3.52, 12.36], [6.78, 3.12, 12.37], [6.1, 5.86, 12.38], [-2.03, 3.12, 12.43], [7.8, 4.1, 12.42], [-0.34, 1.36, 12.45], [0.7, 4.27, 10.23]]}, "run_times": ["r²SCAN+rVV10 stresses of the perfect crystal, for its lattice, in the DFT code (1 atoms): 8 s on 16 vCPUs (AMD EPYC).", "search for forms and paths on the learned potential PET-MAD, 18 runs (108 to 143 atoms): 3 to 546 s each on 8 vCPUs (AMD EPYC, Intel Xeon).", "search for forms and paths on the learned potential PET-MAD (143 atoms): 1,869 s on 16 vCPUs (Intel Xeon).", "r²SCAN+rVV10 relaxations of forms, paths and saddles in the DFT code, 41 runs (108 to 143 atoms): 33 to 8,074 s each on 8 vCPUs (AMD EPYC, AMD EPYC 9755, Intel Xeon, Intel Xeon Platinum 8375C).", "r²SCAN+rVV10 single point, with a search for lower electronic states, in the DFT code, 2 runs (108 to 142 atoms): 983 to 2,025 s each on 16 vCPUs (Intel Xeon).", "rev-vdW-DF2 stresses of the perfect crystal, for its lattice, in the DFT code (1 atoms): 9 s on 16 vCPUs (AMD EPYC).", "rev-vdW-DF2 single point, with a search for lower electronic states, in the DFT code, 3 runs (108 to 142 atoms): 216 to 426 s each on 16 vCPUs (Intel Xeon, Intel Xeon 6975P-C).", "RPBE+D4 stresses of the perfect crystal, for its lattice, in the DFT code (1 atoms): 8 s on 16 vCPUs (AMD EPYC).", "RPBE+D4 single point, with a search for lower electronic states, in the DFT code, 3 runs (108 to 142 atoms): 185 to 933 s each on 16 vCPUs (Intel Xeon).", "r²SCAN+rVV10 single point, with a search for lower electronic states, in the DFT code, 14 runs (109 to 143 atoms): 41 to 61 s each on one H100.", "rev-vdW-DF2 single point, with a search for lower electronic states, in the DFT code, 7 runs (108 to 143 atoms): 24 to 45 s each on one H100.", "RPBE+D4 single point, with a search for lower electronic states, in the DFT code, 7 runs (108 to 143 atoms): 23 to 31 s each on one H100.", "r²SCAN+rVV10 single point, with a search for lower electronic states, in the DFT code, 2 runs (108 to 142 atoms): 38 to 41 s each on one H200."]}